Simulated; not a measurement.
{"material": "Fm-3m PbS(110) on Fddd InOF(101)", "family": "junctions of semiconductors and insulators", "design": {"substrate": "InOF", "film": "PbS", "fit": 1}, "method": "One abrupt interface between two stoichiometric slabs in vacuum, at 0 K, with the film strained to the substrate. Indices are on the axes of each space group's standard setting. Each crystal was relaxed beforehand in r²SCAN+rVV10 in VASP. The learned potential PET-MAD ranked its faces and endings, and with D3 chose the arrangement, and but for magnetic metals and some other magnets set the film's thinning and inner displacements and each slab's far face, which DFT holds as they are. r²SCAN+rVV10 in our DFT code (PAW, 480 eV, dipole correction) relaxed up to 6 Å on each side of the interface, and the same atoms of each slab alone, for up to three pairs of endings. The values are those of the pair with the highest work of separation less the cost of its two cuts, which is the potential's less what the bare slabs gain in DFT. Band edges are those of the unstrained bulk crystals in HSE06, plus any spin–orbit shift, lined up by the atoms' potentials in each slab's middle, and followed to the interface along any field there. The spin–orbit shifts of PbS are HSE06's own, on that build. They're how far the whole zone's edges move, against the mean potential, when the coupling is turned on. The spin–orbit shifts of InOF are from r²SCAN in VASP.", "check_against_measurements": {"summary": "The valence offsets were compared with published measurements on 103 pairs, whatever face was measured, and the conduction offsets on 40, many of them derived from measured gaps. They were 0.91 and 0.93 eV off (root mean square). Half of the valence offsets were within 0.38 eV, but 19 missed by over 1 eV, and the worst by 3.9 eV. Sorted afterwards, those with a face that is said to be made neutral by a partly filled plane, or with a warning of a field, did no better than predicting no change, and those with a gap of over 6 eV were about 1.2 eV off. The work and the dipole are unchecked. About a fifth of the library was added after this comparison: most of its magnets, ordered alloys and semimetals, every crystal of over 24 atoms, and those with Pr, Nd or a noble gas.", "properties": {"valence offset": {"bar": "missed, with a mean error in a change of 0.92 eV, against a bar of 0.35 and 1.76 for predicting no change", "least_change_taken_as_resolved": "0.95 eV"}, "conduction offset": {"bar": "missed, with a mean error in a change of 0.70 eV, against a bar of 0.35 and 1.42 for predicting no change", "least_change_taken_as_resolved": "0.95 eV"}}}, "known_limit": "Our DFT code often warns that a k-mesh, which is shifted off Γ, lacks the crystal's symmetry. For 107 bulk crystals with that warning, the HSE06 gaps were within 0.1 eV of VASP's. Its effect on the slabs is untested.", "warnings": ["Nothing tests how far the two crystals would react in time, or whether this interface could be grown. Other faces, endings or oxygen contents can give very different values."], "caution": "Some of these results are doubtful; see the notes after them.", "substrate": {"formula": "InOF", "space_group": "Fddd", "lattice_lengths_A": [7.045, 8.39, 10.218], "face": "(101)", "cells_in_the_ending": 1, "outer_planes_before_relaxing": "F, O₂ at 0.7 Å, In₄F₂ at 1.5 Å, O₂ at 2.2 Å (the cut goes through a plane of F₂, and leaves it partly filled, with F)", "on_the_relaxed_bare_face": "each element's outermost atom lies at a depth of 0.0 Å for F, 0.6 Å for O and 1.2 Å for In", "hse06_gap_eV": 3.14, "r2scan_rvv10_gap_without_spin_orbit_coupling_eV": 2.12, "spin_orbit_coupling_included": true, "bare_ionisation_energy_eV": 8.41, "bare_electron_affinity_eV": 5.27}, "film": {"formula": "PbS", "space_group": "Fm-3m", "lattice_lengths_A": [5.944, 5.944, 5.944], "face": "(110)", "cells_in_the_ending": 1, "outer_planes_before_relaxing": "PbS, PbS at 2.1 Å", "on_the_relaxed_bare_face": "each element's outermost atom lies at a depth of 0.0 Å for Pb and 0.1 Å for S", "note": "The lattice lengths are the unstrained crystal's, and the bare levels the strained film's.", "hse06_gap_eV": 0.3, "r2scan_rvv10_gap_without_spin_orbit_coupling_eV": 0.59, "spin_orbit_coupling_included": true, "bare_ionisation_energy_eV": 4.67, "bare_electron_affinity_eV": 4.37}, "fit": "2 cells of PbS(110) on 1 of InOF(101), with [001] along [10-1], in 52.1 Å² and 128 atoms; the film is strained by +4.4% and −0.2% in the plane and −0.7% along its normal", "values": {"valence_offset_eV": 2.72, "conduction_offset_eV": -0.13, "work_of_separation_J_per_m2": 0.92, "shortest_distance_across_A": 2.37, "interface_dipole_eV": -1.03, "alignment": "between types I and II, as the two conduction edges are nearly level"}, "standard_errors": {"valence_offset_eV": 0.2, "conduction_offset_eV": 0.2, "interface_dipole_eV": 0.2}, "definitions": {"valence_offset_eV": "The film's valence edge less the substrate's.", "conduction_offset_eV": "The film's conduction edge less the substrate's.", "work_of_separation_J_per_m2": "The energy to part the interface into two relaxed slabs, with the film still strained.", "shortest_distance_across_A": "The shortest distance between an atom of the substrate and one of the film.", "interface_dipole_eV": "How far joining raises the film's levels against the substrate's, from where a common vacuum level puts them.", "standard_errors": "Rough allowances for tied endings, a field in a slab, charge in r²SCAN's bands or a semimetal's gap on the k-mesh. They aren't statistical, and leave out the method's own error."}, "search": ["the learned potential PET-MAD, with D3's dispersion, relaxed 32 placings, and has a work of separation of 0.94 J/m² for this one", "InOF ends, before relaxing and in one cell of its face, in F, O₂ at 0.7 Å, In₄F₂ at 1.5 Å, O₂ at 2.2 Å (the cut goes through a plane of F₂, and leaves it partly filled, with F)", "PbS ends, before relaxing and in one cell of its face, in PbS, PbS at 2.1 Å"], "other_endings": [], "bonding": "shortest distance across 2.37 Å (Pb–O, the film's atom first); contacts within 1.17 times their covalent radii and 0.7 Å of both atoms' shortest: Pb–O 1.9 per nm² at 2.37 Å, S–In 5.8 per nm² at 2.66–2.85 Å", "structure": {"cell_A": [[6.206, 0.0, 0.0], [0.0, 8.39, 0.0], [0.0, 0.0, 56.0]], "symbols": "F O O In In In In F F O O F F O O In In In In F F O O F F O O In In In In F F O O F F O O In In In In F F O O F F O O In In In In F F O O F F O O In In In In F F O O F F O O In In In In F F O O F Pb S Pb S Pb S Pb S Pb S Pb S Pb S Pb S Pb S Pb S Pb S Pb S Pb S Pb S Pb S Pb S Pb S Pb S Pb S Pb S Pb S Pb S", "substrate_atoms": 84, "positions_from_the_learned_potential_A": [[1.41, 7.46, 6.86], [1.52, 2.11, 7.44], [4.69, 8.34, 7.47], [2.55, 3.74, 8.24], [5.91, 6.76, 8.11], [2.68, 0.33, 8.06], [5.84, 1.6, 8.29], [0.92, 5.07, 7.89], [4.14, 5.06, 7.81], [0.79, 0.04, 9.12], [3.88, 2.13, 8.91], [0.13, 3.18, 9.67], [3.12, 7.16, 9.53], [5.75, 6.26, 10.22], [2.62, 4.21, 10.3], [0.7, 7.97, 11.12], [3.8, 2.51, 11.07], [0.67, 4.62, 11.14], [3.79, 5.9, 11.08], [5.34, 1.06, 11.1], [2.33, 1.0, 11.17], [4.91, 4.21, 11.89], [1.83, 6.29, 11.9], [4.34, 7.34, 12.55], [1.24, 3.15, 12.55], [3.74, 2.1, 13.2], [0.64, 0.0, 13.2], [4.89, 3.78, 14.0], [1.79, 6.71, 14.0], [4.89, 0.42, 14.0], [1.79, 1.68, 14.0], [3.34, 5.24, 14.0], [0.24, 5.24, 14.0], [2.94, 0.0, 14.79], [6.04, 2.1, 14.79], [2.34, 3.15, 15.45], [5.45, 7.34, 15.45], [1.75, 6.29, 16.1], [4.85, 4.2, 16.1], [2.9, 7.97, 16.9], [6.0, 2.52, 16.9], [2.9, 4.61, 16.9], [6.0, 5.87, 16.9], [1.34, 1.05, 16.9], [4.45, 1.05, 16.9], [0.94, 4.2, 17.69], [4.05, 6.29, 17.69], [0.34, 7.34, 18.35], [3.45, 3.15, 18.35], [5.95, 2.1, 19.0], [2.85, 0.0, 19.0], [0.9, 3.78, 19.8], [4.0, 6.71, 19.8], [0.9, 0.42, 19.8], [4.0, 1.68, 19.8], [5.55, 5.24, 19.8], [2.45, 5.24, 19.8], [5.15, 0.0, 20.59], [2.05, 2.1, 20.59], [4.55, 3.15, 21.25], [1.45, 7.34, 21.25], [3.99, 6.31, 21.9], [0.85, 4.2, 21.91], [5.13, 7.96, 22.72], [1.97, 2.51, 22.66], [5.13, 4.63, 22.63], [2.01, 5.88, 22.63], [3.47, 0.98, 22.91], [0.4, 1.08, 22.73], [3.16, 4.21, 23.37], [0.08, 6.26, 23.58], [2.76, 7.06, 24.22], [5.52, 3.31, 24.35], [1.87, 2.21, 24.79], [5.08, 0.02, 24.86], [3.26, 3.8, 25.38], [0.06, 6.68, 25.68], [3.08, 0.47, 25.37], [0.02, 1.65, 25.76], [1.68, 5.08, 25.97], [4.51, 5.43, 25.92], [1.27, 8.28, 26.2], [4.16, 2.24, 26.36], [3.83, 8.25, 27.38], [3.06, 6.29, 49.14], [5.71, 6.28, 49.05], [5.97, 8.38, 47.24], [2.74, 8.39, 47.33], [2.84, 6.28, 44.94], [0.14, 6.29, 44.91], [6.11, 8.38, 42.92], [3.01, 8.38, 42.92], [3.01, 6.28, 40.84], [6.11, 6.28, 40.84], [6.11, 8.38, 38.75], [3.01, 8.38, 38.75], [3.01, 6.28, 36.66], [6.11, 6.28, 36.66], [6.11, 8.38, 34.58], [3.01, 8.38, 34.58], [2.9, 6.28, 32.47], [0.0, 6.32, 32.46], [0.05, 0.05, 30.11], [2.75, 8.19, 30.4], [2.8, 6.29, 28.3], [6.18, 6.3, 28.36], [3.06, 2.09, 49.14], [5.71, 2.09, 49.05], [5.97, 4.19, 47.24], [2.74, 4.19, 47.33], [2.84, 2.09, 44.94], [0.14, 2.09, 44.91], [6.11, 4.19, 42.92], [3.01, 4.19, 42.92], [3.01, 2.09, 40.84], [6.11, 2.09, 40.84], [6.11, 4.19, 38.75], [3.01, 4.19, 38.75], [3.01, 2.09, 36.66], [6.11, 2.09, 36.66], [6.11, 4.19, 34.58], [3.01, 4.19, 34.58], [2.87, 2.12, 32.54], [0.11, 2.11, 32.58], [0.06, 4.22, 30.27], [2.82, 4.28, 30.49], [3.48, 1.96, 28.62], [0.8, 2.3, 28.16]], "relaxed_positions_A": [[1.41, 7.46, 6.86], [1.52, 2.11, 7.44], [4.69, 8.34, 7.47], [2.55, 3.74, 8.24], [5.91, 6.76, 8.11], [2.68, 0.33, 8.06], [5.84, 1.6, 8.29], [0.92, 5.07, 7.89], [4.14, 5.06, 7.81], [0.79, 0.04, 9.12], [3.88, 2.13, 8.91], [0.13, 3.18, 9.67], [3.12, 7.16, 9.53], [5.75, 6.26, 10.22], [2.62, 4.21, 10.3], [0.7, 7.97, 11.12], [3.8, 2.51, 11.07], [0.67, 4.62, 11.14], [3.79, 5.9, 11.08], [5.34, 1.06, 11.1], [2.33, 1.0, 11.17], [4.91, 4.21, 11.89], [1.83, 6.29, 11.9], [4.34, 7.34, 12.55], [1.24, 3.15, 12.55], [3.74, 2.1, 13.2], [0.64, 0.0, 13.2], [4.89, 3.78, 14.0], [1.79, 6.71, 14.0], [4.89, 0.42, 14.0], [1.79, 1.68, 14.0], [3.34, 5.24, 14.0], [0.24, 5.24, 14.0], [2.94, 0.0, 14.79], [6.04, 2.1, 14.79], [2.34, 3.15, 15.45], [5.45, 7.34, 15.45], [1.75, 6.29, 16.1], [4.85, 4.2, 16.1], [2.9, 7.97, 16.9], [6.0, 2.52, 16.9], [2.9, 4.61, 16.9], [6.0, 5.87, 16.9], [1.34, 1.05, 16.9], [4.45, 1.05, 16.9], [0.94, 4.2, 17.69], [4.05, 6.29, 17.69], [0.34, 7.34, 18.35], [3.45, 3.15, 18.35], [5.95, 2.1, 19.0], [2.85, 0.0, 19.0], [0.9, 3.78, 19.8], [4.0, 6.71, 19.8], [0.9, 0.42, 19.8], [4.0, 1.68, 19.8], [5.55, 5.24, 19.8], [2.45, 5.24, 19.8], [5.15, 0.0, 20.59], [2.05, 2.1, 20.59], [4.55, 3.15, 21.25], [1.45, 7.34, 21.25], [3.97, 6.28, 21.89], [0.85, 4.21, 21.9], [5.1, 7.96, 22.72], [1.99, 2.52, 22.66], [5.11, 4.61, 22.7], [1.99, 5.88, 22.68], [3.54, 1.04, 22.71], [0.4, 1.08, 22.65], [3.15, 4.21, 23.48], [0.04, 6.28, 23.57], [2.73, 7.24, 24.1], [5.71, 3.28, 24.26], [1.92, 2.11, 24.71], [5.05, 0.04, 24.83], [3.04, 3.78, 25.55], [-0.05, 6.73, 25.71], [3.07, 0.47, 25.45], [0.04, 1.68, 25.7], [1.59, 5.31, 25.72], [4.42, 5.42, 25.84], [1.21, 8.31, 26.26], [4.25, 2.26, 26.34], [3.84, 8.24, 27.38], [3.06, 6.29, 49.11], [5.71, 6.28, 49.02], [5.97, 8.38, 47.21], [2.75, 8.39, 47.3], [2.84, 6.28, 44.91], [0.14, 6.28, 44.88], [6.11, 8.38, 42.89], [3.01, 8.38, 42.89], [3.01, 6.28, 40.81], [6.11, 6.28, 40.81], [6.11, 8.38, 38.72], [3.01, 8.38, 38.72], [3.01, 6.28, 36.63], [6.11, 6.28, 36.63], [6.11, 8.38, 34.55], [3.01, 8.38, 34.55], [3.07, 6.27, 32.44], [-0.25, 6.31, 32.24], [-0.11, -0.14, 30.3], [2.64, 8.23, 30.33], [2.7, 6.28, 28.29], [6.03, 6.25, 28.37], [3.06, 2.09, 49.11], [5.71, 2.09, 49.02], [5.97, 4.19, 47.21], [2.75, 4.19, 47.3], [2.84, 2.09, 44.91], [0.14, 2.09, 44.88], [6.11, 4.19, 42.89], [3.01, 4.19, 42.89], [3.01, 2.09, 40.81], [6.11, 2.09, 40.81], [6.11, 4.19, 38.72], [3.01, 4.19, 38.72], [3.01, 2.09, 36.63], [6.11, 2.09, 36.63], [6.11, 4.19, 34.55], [3.01, 4.19, 34.55], [2.87, 2.11, 32.53], [0.1, 2.1, 32.57], [0.13, 4.09, 30.1], [2.85, 4.29, 30.47], [3.66, 1.98, 28.61], [1.34, 2.92, 27.66]], "largest_force_eV_per_A": 0.029}, "notes_on_the_results": {"warnings": ["InOF's bare levels, and so the dipole, are those of its partly filled plane, and may be far from a real surface's. So may the line-up, where the crystals hardly bond.", "Spin–orbit coupling may close or invert PbS's gap, so its edges may be out by a few tenths of an eV.", "In r²SCAN's narrower gaps the two crystals' bands overlap, so charge that passes between them may make the offsets too small.", "The joined cell has rearranged, moving an atom of S in PbS by 1.8 Å, and another search could end elsewhere.", "The comparison with measurements had no search of the whole zone, and took every spin–orbit shift from r²SCAN, so it doesn't test how the edges of PbS are found here."]}, "run_times": ["structure search with the learned potential PET-MAD and D3 (128 atoms): 281 s on 16 vCPUs (Intel Xeon).", "r²SCAN+rVV10 potentials and edges of a bulk crystal in our DFT code, 2 runs (2 to 12 atoms): 5 to 18 s each on 16 vCPUs (AMD EPYC).", "HSE06 band edges of a bulk crystal in our DFT code, 2 runs (2 to 12 atoms): 8 to 10 s each on 16 vCPUs (AMD EPYC).", "r²SCAN+rVV10 relaxation of a slab in our DFT code, 3 runs (44 to 128 atoms): 68 to 836 s each on 16 vCPUs (Intel Xeon).", "r²SCAN+rVV10 single point of a slab in our DFT code, 3 runs (44 to 128 atoms): 42 to 325 s each on 16 vCPUs (Intel Xeon).", "HSE06 band edges of InOF, at listed points and over the zone, in our DFT code (12 atoms): 18 s on 16 vCPUs (Intel Xeon).", "HSE06 band edges of PbS, at listed points and over the zone, in our DFT code (2 atoms): 9 s on 16 vCPUs (AMD EPYC).", "HSE06 band edges of PbS over the zone, without and with spin–orbit coupling, each started from r²SCAN, in our DFT code (2 atoms): 54 s on 16 vCPUs (Intel Xeon)."]}